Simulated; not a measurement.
{"property": "energy of slip along a plane", "host": "ZnTe", "host_structure": "zinc-blende", "slip": "slip by 1/6[1 1 -2] on (1 1 1), in the glide set", "condition": "−3% of normal strain", "series": ["The slip by 1/6[1 1 -2] on (1 1 1), in the glide set in zinc-blende ZnTe, by normal strain"], "definition": "It's the generalised stacking-fault energy: the excess over the perfect crystal, for each unit of area, as the crystal above a plane slips on that below. Its highest value is the unstable fault energy, and isn't a dislocation's Peierls barrier. On the straight path the atoms and the cell relax only along the normal. No atom relaxes along the vector, and the plane keeps its smallest cell, so a lower route may exist. The strain lies along the normal, with the plane's lattice held. Every functional's energy is at r²SCAN's constant normal stress, and counts the work done against that, which is most of the strain's effect, so their agreement on it says little.", "method": "r²SCAN, with plane waves and PAW, in a leaning periodic cell of 12 atoms with no vacuum, and one slip plane in its 21 Å. The learned potential PET-MAD mapped 99 shifts, up to 0.9 Å to either side of the straight path, in the unstrained neutral crystal. It found no route over 4% lower, and r²SCAN's top fell by under 2% when it was shaken and freed sideways. The plane waves faded out smoothly about a cutoff of 360 eV, with Gaussian smearing of 0.05 eV, and energies are taken to zero width. It was relaxed on 6×6×1 k-points, and its energy is on 11×11×1. The DFT code's search for lower electronic states ran on each final structure, and included magnetic ones. HSE06, PBEsol and LDA repeated the highest points and the end as single points on r²SCAN's structures, at 300, 300 and 300 eV. The structures were scaled by 0.992 for PBEsol and 0.981 for LDA, which brings the pure host to that functional's own volume. HSE06 took the coarser mesh, and its energies add r²SCAN's change from that to the finer one. There is no spin–orbit coupling, and no vibration or temperature. Neighbours are listed out to 3.23 Å, or to 1.22 times the nearest one's distance if that is more.", "known_errors": "The energy of slip hasn't been checked against measurements. Cells half as long again moved six curves' tops by 0.3% on average. A search on a wider grid, with about four times the points, found no lower unbroken path for any of 20 curves drawn at random. The effect of strain or of carriers hasn't been checked against measurements.", "geometry_r2SCAN": {"vector_in_the_printed_cells_ang": [2.162, 1.248, 0.0], "its_length_ang": 2.496, "gap_between_the_atomic_planes_ang": 0.818}, "straight_path": {"highest_energy_mJ_per_m2": {"r2SCAN": 712, "HSE06": 709, "PBEsol": 762, "LDA": 822}, "agreement": "The methods agree on the sign. They span 113, or 15% of their mean size.", "its_share_of_the_vector": 0.5, "steepest_slope_r2SCAN_GPa": 9.61, "curve_r2SCAN": {"share_of_the_vector": [0.1, 0.2, 0.3, 0.4, 0.5, 0.6, 0.7, 0.8, 0.9, 1.0], "energy_mJ_per_m2": [128, 361, 557, 673, 712, 678, 567, 379, 156, 35.4], "restoring_stress_GPa": [8.6, 9.15, 6.3, 3.06, 0.08, -2.87, -6.01, -8.76, -8.23, 0.0], "expansion_along_the_normal_ang": [0.05, 0.15, 0.25, 0.31, 0.33, 0.31, 0.26, 0.18, 0.09, 0.05], "gap_on_the_mesh_eV": [2.02, 1.74, 1.51, 1.39, 1.35, 1.39, 1.5, 1.71, 1.94, 1.92], "shortest_distance_across_the_plane_ang": ["Te–Zn 2.54", "Te–Zn 2.50", "Te–Zn 2.49", "Te–Zn 2.48", "Te–Zn 2.48", "Te–Zn 2.48", "Te–Zn 2.49", "Te–Zn 2.50", "Te–Zn 2.54", "Te–Zn 2.63"]}, "at_the_highest_point_r2SCAN": {"on_the_coarser_mesh_mJ_per_m2": 711, "nearest_inequivalent_atoms": [{"element": "Te", "height_ang": -4.01, "neighbours_ang": "1 Zn at 2.596, 3 Zn at 2.627", "bader_charge_e": -0.59}, {"element": "Zn", "height_ang": -3.19, "neighbours_ang": "1 Te at 2.586, 3 Te at 2.627", "bader_charge_e": 0.62}, {"element": "Te", "height_ang": -0.61, "neighbours_ang": "2 Zn at 2.479, 1 Zn at 2.586", "bader_charge_e": -0.64}, {"element": "Zn", "height_ang": 0.61, "neighbours_ang": "2 Te at 2.479, 1 Te at 2.560", "bader_charge_e": 0.6}, {"element": "Te", "height_ang": 3.17, "neighbours_ang": "1 Zn at 2.560, 3 Zn at 2.629", "bader_charge_e": -0.59}, {"element": "Zn", "height_ang": 3.99, "neighbours_ang": "1 Te at 2.597, 3 Te at 2.629", "bader_charge_e": 0.6}], "cell_ang": [[4.323, 0.0, 0.0], [2.162, 3.744, 0.0], [1.081, 0.624, 20.874]], "atoms_ang": ["Zn 2.162 1.248 0.352", "Te 2.162 1.248 2.948", "Zn 4.323 2.496 3.777", "Te 4.323 2.496 6.374", "Zn 6.485 3.744 7.191", "Te 6.485 3.744 9.777", "Zn 3.243 1.872 10.992", "Te 3.243 1.872 13.552", "Zn 5.404 3.120 14.376", "Te 5.404 3.120 16.972", "Zn 1.081 0.624 17.801", "Te 1.081 0.624 20.397"]}}, "energy_at_the_straight_path's_end_mJ_per_m2": {"r2SCAN": 35.4, "HSE06": 28.2, "PBEsol": 33.7, "LDA": 36.1}, "perfect_crystal_r2SCAN": {"space_group": "F-43m (216)", "unstrained_cell_to_which_the_indices_refer": {"a_ang": 6.114, "b_ang": 6.114, "c_ang": 6.114, "alpha": 90.0, "beta": 90.0, "gamma": 90.0}, "bulk_modulus_at_fixed_shape_and_sites_GPa": 50, "unstrained_gap_eV": 1.8, "stress_xx_yy_zz_GPa_tension_positive": [-0.9, -0.9, -3.0], "atoms": [{"element": "Zn", "neighbours_ang": "1 Te at 2.606, 3 Te at 2.627", "bader_charge_e": 0.6}, {"element": "Te", "neighbours_ang": "1 Zn at 2.606, 3 Zn at 2.627", "bader_charge_e": -0.6}]}, "run_times": ["r²SCAN relaxation of the perfect crystal, in the DFT code (2 atoms): 9 s on 8 vCPUs (AMD EPYC).", "a search of paths of slip on the learned potential PET-MAD (8 atoms): 20 s on 16 vCPUs (AMD EPYC).", "r²SCAN single points of the perfect crystal, in the DFT code (12 atoms): 26 s on 8 vCPUs (AMD EPYC 9755).", "r²SCAN relaxations and single points along a slip, in the DFT code, 2 runs (12 atoms): 49 to 418 s each on 16 vCPUs (Intel Xeon 6975P-C, Intel Xeon Platinum 8488C).", "HSE06 single points on r²SCAN's structures, in the DFT code (12 atoms): 119 s on 16 vCPUs (AMD EPYC).", "PBEsol search for the perfect crystal's volume, in the DFT code (2 atoms): 5 s on 8 vCPUs (AMD EPYC).", "PBEsol single points on r²SCAN's structures, in the DFT code (12 atoms): 54 s on 16 vCPUs (Intel Xeon).", "LDA search for the perfect crystal's volume, in the DFT code (2 atoms): 3 s on 8 vCPUs (AMD EPYC).", "LDA single points on r²SCAN's structures, in the DFT code (12 atoms): 24 s on 16 vCPUs (AMD EPYC 9755)."]}